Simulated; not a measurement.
{"material": "Fm-3m TiN(100) on Pm-3m Ca₃SnO(100)", "family": "metals on semiconductors and insulators", "design": {"substrate": "Ca3SnO", "film": "TiN", "fit": 1}, "method": "One abrupt interface between two stoichiometric slabs in vacuum, at 0 K, with the film strained to the substrate. Indices are on the axes of each space group's standard setting. Each crystal was relaxed beforehand in r²SCAN+rVV10 in VASP. The learned potential PET-MAD ranked its faces and endings, and with D3 chose the arrangement, and but for magnetic metals and some other magnets set the film's thinning and inner displacements and each slab's far face, which DFT holds as they are. r²SCAN+rVV10 in our DFT code (PAW, 480 eV, dipole correction) relaxed up to 6 Å on each side of the interface, and the same atoms of each slab alone, for up to three pairs of endings. The values are those of the pair with the highest work of separation less the cost of its two cuts, which is the potential's less what the bare slabs gain in DFT. Band edges are those of the unstrained bulk crystals in HSE06, plus any spin–orbit shift from r²SCAN in VASP, lined up by the atoms' potentials in each slab's middle, and followed to the interface along any field there.", "check_against_measurements": {"summary": "The barriers were compared with published measurements on 249 pairs, whatever face was measured and with a pair's two barriers related by its measured gap, and were 0.45 eV off for electrons and 0.53 for holes (root mean square), with the largest misses on wide gaps. Their differences between two substrates under one metal beat predicting none, though for electrons only narrowly without the gaps of over 5 eV, but those between two metals on one substrate didn't: they were 0.44 eV off against 0.38, though 70% of those measured at 0.2 eV or more had the right sign. The works were compared with those of 62 pairs, mostly from liquid drops on ceramics or glass and then raised by 28% (the median by which the solid metals' calculated surface energies exceed their liquids' measured surface tensions), and were 0.76 J/m² too high on average, most of all on nitrides, SiC and diamond, and their differences were worse than predicting none (1.04 against 0.54 J/m²). The dipole is unchecked. Where two metals' barriers were calculated to differ by 0.65 eV or more, the measured difference was typically a third of that, so a ranking of metals is the calculation's, and may not hold in real contacts. The 25 electron barriers that were calculated at 0.6 eV or less, with 1.5 eV or more for holes, were 0.5 eV too low on average. About a fifth of the library was added after this comparison: most of its magnets, ordered alloys and semimetals, every crystal of over 24 atoms, and those with Pr, Nd or a noble gas. Eleven electron barriers with those metals, seven of them Cr's, were then 0.77 eV off, or 0.43 without Cr on BN, which was 2.2 eV too low. Three more were stopped unfinished.", "properties": {"electron barrier": {"bar": "missed, with an error in a change of substrate of 0.63 eV, against a bar of 0.40 and 1.31 for predicting no change", "least_change_taken_as_resolved": "0.65 eV"}, "hole barrier": {"bar": "missed, with an error in a change of substrate of 0.80 eV, against a bar of 0.40 and 1.71 for predicting no change", "least_change_taken_as_resolved": "0.8 eV"}}, "failed": {"a barrier's change between two metals on one substrate": "an error of 0.44 eV, against a bar of 0.40 and 0.38 for predicting no change", "work of separation": "an error in a change of 1.04 J/m², against a bar of 0.45 and 0.54 for predicting no change"}}, "known_limit": "Against measurements of liquid metals on crystals with a gap, this method's works of separation did worse than predicting no change. They are those of ideal, clean faces, and can be many times the measured ones, above all on diamond, SiC and nitrides.", "warnings": ["Nothing tests how far the two crystals would react in time, or whether this interface could be grown. Other faces, endings or oxygen contents can give very different values."], "caution": "Some of these results are doubtful; see the notes after them.", "substrate": {"formula": "Ca3SnO", "space_group": "Pm-3m", "lattice_lengths_A": [4.809, 4.809, 4.809], "face": "(100)", "cells_in_the_ending": 2, "outer_planes_before_relaxing": "Ca₂O, Ca₂Sn₂ at 2.4 Å", "on_the_relaxed_bare_face": "each element's outermost atom lies at a depth of 0.0 Å for O, 0.0 Å for Ca and 2.1 Å for Sn", "hse06_gap_eV": 0.24, "r2scan_rvv10_gap_without_spin_orbit_coupling_eV": 0.12, "spin_orbit_coupling_included": true, "bare_ionisation_energy_eV": 1.56, "bare_electron_affinity_eV": 1.32}, "film": {"formula": "TiN", "space_group": "Fm-3m", "lattice_lengths_A": [4.233, 4.233, 4.233], "face": "(100)", "cells_in_the_ending": 1, "outer_planes_before_relaxing": "TiN, TiN at 2.1 Å", "on_the_relaxed_bare_face": "each element's outermost atom lies at a depth of 0.0 Å for N and 0.2 Å for Ti", "note": "The lattice lengths are the unstrained crystal's, and the bare levels the strained film's.", "bare_work_function_eV": 2.89}, "fit": "10 cells of TiN(100) on 4 of Ca₃SnO(100), with [021] along [001], in 92.5 Å² and 220 atoms; the film is strained by +1.6% and +1.6% in the plane and −0.4% along its normal", "values": {"electron_barrier_eV": 0.62, "hole_barrier_eV": -0.38, "work_of_separation_J_per_m2": 0.77, "shortest_distance_across_A": 1.99, "interface_dipole_eV": 0.94}, "standard_errors": {"electron_barrier_eV": 0.38, "hole_barrier_eV": 0.38, "interface_dipole_eV": 0.38}, "definitions": {"electron_barrier_eV": "The substrate's conduction edge less the Fermi level.", "hole_barrier_eV": "The Fermi level less the substrate's valence edge.", "work_of_separation_J_per_m2": "The energy to part the interface into two relaxed slabs, with the film still strained.", "shortest_distance_across_A": "The shortest distance between an atom of the substrate and one of the film.", "interface_dipole_eV": "How far joining raises the film's levels against the substrate's, from where a common vacuum level puts them.", "standard_errors": "Rough allowances for tied endings, a field in a slab, charge in r²SCAN's bands or a semimetal's gap on the k-mesh. They aren't statistical, and leave out the method's own error."}, "search": ["the learned potential PET-MAD, with D3's dispersion, relaxed 32 placings, and has a work of separation of 0.80 J/m² for this one", "Ca₃SnO(100) is made neutral by a partly filled outer plane, and ends, before relaxing and in 2 cells of its face, in Ca₂O, Ca₂Sn₂ at 2.4 Å", "TiN ends, before relaxing and in one cell of its face, in TiN, TiN at 2.1 Å"], "other_endings": [], "bonding": "shortest distance across 1.99 Å (Ti–O, the film's atom first); contacts within 1.17 times their covalent radii and 0.7 Å of both atoms' shortest: Ti–O 2.2 per nm² at 1.99–2.27 Å, N–Ca 4.3 per nm² at 2.36–2.61 Å, Ti–Ca 2.2 per nm² at 2.88–3.10 Å", "structure": {"cell_A": [[0.0, 9.618, 0.0], [-9.618, 0.0, 0.0], [0.0, 0.0, 50.4]], "symbols": "Ca Ca O Ca Sn Ca Sn Ca Ca O Ca Ca O Ca Sn Ca Sn Ca Ca O Ca Ca O Ca Sn Ca Sn Ca Ca O Ca Ca O Ca Sn Ca Sn Ca Ca O Ca Ca O Ca Sn Ca Sn Ca Ca O Ca Ca O Ca Sn Ca Sn Ca Ca O Ca Ca O Ca Sn Ca Sn Ca Ca O Ca Ca O Ca Sn Ca Sn Ca Ca O Ca Ca O Ca Sn Ca Sn Ca Ca O Ca Ca O Ca Sn Ca Sn Ca Ca O Ti N Ti N Ti N Ti N Ti N Ti N Ti N Ti N Ti N Ti N Ti N Ti N Ti N Ti N Ti N Ti N Ti N Ti N Ti N Ti N Ti N Ti N Ti N Ti N Ti N Ti N Ti N Ti N Ti N Ti N Ti N Ti N Ti N Ti N Ti N Ti N Ti N Ti N Ti N Ti N Ti N Ti N Ti N Ti N Ti N Ti N Ti N Ti N Ti N Ti N Ti N Ti N Ti N Ti N Ti N Ti N Ti N Ti N Ti N Ti N", "substrate_atoms": 100, "positions_from_the_learned_potential_A": [[-0.24, 2.4, 6.81], [-2.87, 9.61, 6.77], [-2.35, 2.41, 6.76], [-2.69, 2.4, 9.04], [-0.01, 0.0, 8.88], [-6.95, 2.4, 8.99], [-4.83, 9.62, 9.22], [-0.01, 2.41, 11.32], [-2.39, 0.0, 11.45], [-2.39, 2.4, 11.47], [-4.81, 2.41, 11.54], [-7.23, 0.0, 11.41], [-7.23, 2.4, 11.4], [-2.4, 2.4, 13.83], [0.0, 0.0, 13.83], [-7.21, 2.4, 13.83], [-4.81, 0.0, 13.83], [0.0, 2.4, 16.24], [-2.4, 0.0, 16.24], [-2.4, 2.4, 16.24], [-4.81, 2.4, 16.24], [-7.21, 0.0, 16.24], [-7.21, 2.4, 16.24], [-2.4, 2.4, 18.64], [0.0, 0.0, 18.64], [-7.21, 2.4, 18.64], [-4.81, 0.0, 18.64], [0.0, 2.4, 21.05], [-2.4, 0.0, 21.05], [-2.4, 2.4, 21.05], [-4.81, 2.4, 21.05], [-7.21, 0.0, 21.05], [-7.21, 2.4, 21.05], [-2.4, 2.4, 23.45], [0.0, 0.0, 23.45], [-7.21, 2.4, 23.45], [-4.81, 0.0, 23.45], [-9.61, 2.43, 25.81], [-2.44, 0.02, 25.83], [-2.43, 2.44, 25.91], [-4.85, 2.42, 26.05], [-7.18, 0.05, 25.82], [-7.22, 2.41, 25.8], [-2.25, 2.39, 28.36], [-0.09, 9.6, 27.9], [-7.65, 2.3, 28.62], [-4.69, 9.54, 28.17], [-5.31, 1.56, 30.68], [-8.48, 9.22, 30.64], [-7.47, 1.55, 30.92], [-0.24, 7.21, 6.81], [-2.87, 4.8, 6.77], [-2.35, 7.22, 6.76], [-2.69, 7.21, 9.04], [-0.01, 4.81, 8.88], [-6.95, 7.21, 8.99], [-4.83, 4.81, 9.22], [-0.01, 7.22, 11.32], [-2.39, 4.81, 11.45], [-2.39, 7.21, 11.47], [-4.81, 7.21, 11.54], [-7.23, 4.81, 11.41], [-7.23, 7.21, 11.4], [-2.4, 7.21, 13.83], [0.0, 4.81, 13.83], [-7.21, 7.21, 13.83], [-4.81, 4.81, 13.83], [0.0, 7.21, 16.24], [-2.4, 4.81, 16.24], [-2.4, 7.21, 16.24], [-4.81, 7.21, 16.24], [-7.21, 4.81, 16.24], [-7.21, 7.21, 16.24], [-2.4, 7.21, 18.64], [0.0, 4.81, 18.64], [-7.21, 7.21, 18.64], [-4.81, 4.81, 18.64], [0.0, 7.21, 21.05], [-2.4, 4.81, 21.05], [-2.4, 7.21, 21.05], [-4.81, 7.21, 21.05], [-7.21, 4.81, 21.05], [-7.21, 7.21, 21.05], [-2.4, 7.21, 23.45], [0.0, 4.81, 23.45], [-7.21, 7.21, 23.45], [-4.81, 4.81, 23.45], [-9.6, 7.18, 25.77], [-2.42, 4.79, 25.91], [-2.41, 7.16, 25.87], [-4.79, 7.18, 25.91], [-7.2, 4.77, 25.95], [-7.18, 7.21, 25.82], [-2.15, 7.21, 28.26], [-9.6, 4.84, 28.19], [-7.25, 7.39, 28.19], [-4.94, 4.71, 28.54], [-4.85, 7.33, 30.53], [-7.66, 5.42, 30.67], [-7.01, 7.54, 30.62], [-1.84, 8.05, 43.48], [-3.76, 9.02, 43.64], [-3.76, 9.01, 41.49], [-1.84, 8.05, 41.51], [-1.84, 8.05, 39.42], [-3.76, 9.01, 39.4], [-3.77, 9.01, 37.28], [-1.84, 8.05, 37.33], [-1.85, 8.05, 35.23], [-3.77, 9.02, 35.2], [-3.73, 9.05, 33.24], [-1.85, 8.06, 33.05], [-8.57, 9.01, 43.48], [-0.87, 0.36, 43.64], [-0.88, 0.36, 41.49], [-8.57, 9.01, 41.51], [-8.57, 9.01, 39.42], [-0.87, 0.36, 39.4], [-0.87, 0.36, 37.29], [-8.57, 9.01, 37.3], [-8.53, 9.03, 35.15], [-0.87, 0.35, 35.21], [-0.9, 0.37, 33.26], [-8.61, 9.0, 32.99], [-5.68, 0.36, 43.48], [-7.6, 1.32, 43.64], [-7.61, 1.32, 41.49], [-5.68, 0.36, 41.51], [-5.69, 0.36, 39.42], [-7.61, 1.32, 39.4], [-7.61, 1.31, 37.28], [-5.69, 0.35, 37.3], [-5.73, 0.33, 35.15], [-7.6, 1.32, 35.14], [-7.56, 1.45, 32.96], [-5.62, 0.42, 32.97], [-0.87, 5.17, 43.48], [-2.8, 6.13, 43.64], [-2.8, 6.13, 41.49], [-0.87, 5.17, 41.51], [-0.88, 5.17, 39.42], [-2.8, 6.13, 39.4], [-2.8, 6.13, 37.3], [-0.88, 5.17, 37.34], [-0.9, 5.17, 35.25], [-2.81, 6.14, 35.21], [-2.78, 6.11, 33.25], [-0.89, 5.16, 33.08], [-7.61, 6.13, 43.48], [-9.53, 7.09, 43.64], [-9.53, 7.09, 41.49], [-7.61, 6.13, 41.51], [-7.61, 6.13, 39.42], [-9.53, 7.09, 39.4], [-9.53, 7.09, 37.29], [-7.61, 6.13, 37.32], [-7.6, 6.15, 35.19], [-9.54, 7.09, 35.21], [-9.6, 7.07, 33.26], [-7.65, 6.06, 33.05], [-4.72, 7.09, 43.48], [-6.64, 8.05, 43.64], [-6.65, 8.05, 41.49], [-4.72, 7.09, 41.51], [-4.72, 7.09, 39.42], [-6.64, 8.05, 39.4], [-6.65, 8.06, 37.26], [-4.73, 7.09, 37.31], [-4.76, 7.11, 35.16], [-6.66, 8.05, 35.14], [-6.72, 7.96, 33.07], [-4.72, 7.07, 32.96], [-9.53, 2.28, 43.48], [-1.83, 3.24, 43.64], [-1.84, 3.24, 41.49], [-9.53, 2.28, 41.51], [-9.53, 2.28, 39.42], [-1.84, 3.24, 39.4], [-1.84, 3.24, 37.3], [-9.53, 2.28, 37.33], [-9.5, 2.25, 35.23], [-1.83, 3.24, 35.22], [-1.84, 3.24, 33.25], [-9.55, 2.3, 33.08], [-6.64, 3.24, 43.48], [-8.57, 4.21, 43.64], [-8.57, 4.2, 41.49], [-6.64, 3.24, 41.51], [-6.65, 3.24, 39.42], [-8.57, 4.21, 39.4], [-8.57, 4.2, 37.3], [-6.65, 3.24, 37.33], [-6.67, 3.21, 35.23], [-8.58, 4.2, 35.25], [-8.63, 4.18, 33.32], [-6.61, 3.29, 33.07], [-3.76, 4.2, 43.48], [-5.68, 5.17, 43.64], [-5.68, 5.17, 41.49], [-3.76, 4.2, 41.51], [-3.76, 4.21, 39.42], [-5.68, 5.17, 39.4], [-5.69, 5.18, 37.3], [-3.76, 4.21, 37.34], [-3.74, 4.23, 35.27], [-5.68, 5.16, 35.22], [-5.64, 5.11, 33.27], [-3.75, 4.19, 33.09], [-2.8, 1.32, 43.48], [-4.72, 2.28, 43.64], [-4.72, 2.28, 41.49], [-2.8, 1.32, 41.51], [-2.8, 1.32, 39.42], [-4.72, 2.28, 39.4], [-4.73, 2.28, 37.31], [-2.8, 1.32, 37.34], [-2.79, 1.31, 35.25], [-4.72, 2.28, 35.27], [-4.66, 2.33, 33.36], [-2.8, 1.34, 33.08]], "relaxed_positions_A": [[-0.24, 2.4, 6.81], [-2.87, 9.61, 6.77], [-2.35, 2.41, 6.76], [-2.69, 2.4, 9.04], [-0.01, 0.0, 8.88], [-6.95, 2.4, 8.99], [-4.83, 9.62, 9.22], [-0.01, 2.41, 11.32], [-2.39, 0.0, 11.45], [-2.39, 2.4, 11.47], [-4.81, 2.41, 11.54], [-7.23, 0.0, 11.41], [-7.23, 2.4, 11.4], [-2.4, 2.4, 13.83], [0.0, 0.0, 13.83], [-7.21, 2.4, 13.83], [-4.81, 0.0, 13.83], [0.0, 2.4, 16.24], [-2.4, 0.0, 16.24], [-2.4, 2.4, 16.24], [-4.81, 2.4, 16.24], [-7.21, 0.0, 16.24], [-7.21, 2.4, 16.24], [-2.4, 2.4, 18.64], [0.0, 0.0, 18.64], [-7.21, 2.4, 18.64], [-4.81, 0.0, 18.64], [0.0, 2.4, 21.05], [-2.4, 0.0, 21.05], [-2.4, 2.4, 21.05], [-4.81, 2.4, 21.05], [-7.21, 0.0, 21.05], [-7.21, 2.4, 21.05], [-2.4, 2.4, 23.45], [0.0, 0.0, 23.45], [-7.21, 2.4, 23.45], [-4.81, 0.0, 23.45], [-9.62, 2.43, 25.79], [-2.43, 0.02, 25.79], [-2.42, 2.44, 25.88], [-4.84, 2.42, 26.03], [-7.19, 0.05, 25.82], [-7.23, 2.41, 25.83], [-2.24, 2.37, 28.35], [-0.09, 9.61, 27.88], [-7.66, 2.32, 28.56], [-4.69, 9.51, 28.13], [-5.29, 1.56, 30.57], [-8.47, 9.2, 30.59], [-7.45, 1.53, 30.88], [-0.24, 7.21, 6.81], [-2.87, 4.8, 6.77], [-2.35, 7.22, 6.76], [-2.69, 7.21, 9.04], [-0.01, 4.81, 8.88], [-6.95, 7.21, 8.99], [-4.83, 4.81, 9.22], [-0.01, 7.22, 11.32], [-2.39, 4.81, 11.45], [-2.39, 7.21, 11.47], [-4.81, 7.21, 11.54], [-7.23, 4.81, 11.41], [-7.23, 7.21, 11.4], [-2.4, 7.21, 13.83], [0.0, 4.81, 13.83], [-7.21, 7.21, 13.83], [-4.81, 4.81, 13.83], [0.0, 7.21, 16.24], [-2.4, 4.81, 16.24], [-2.4, 7.21, 16.24], [-4.81, 7.21, 16.24], [-7.21, 4.81, 16.24], [-7.21, 7.21, 16.24], [-2.4, 7.21, 18.64], [0.0, 4.81, 18.64], [-7.21, 7.21, 18.64], [-4.81, 4.81, 18.64], [0.0, 7.21, 21.05], [-2.4, 4.81, 21.05], [-2.4, 7.21, 21.05], [-4.81, 7.21, 21.05], [-7.21, 4.81, 21.05], [-7.21, 7.21, 21.05], [-2.4, 7.21, 23.45], [0.0, 4.81, 23.45], [-7.21, 7.21, 23.45], [-4.81, 4.81, 23.45], [-9.61, 7.19, 25.76], [-2.41, 4.79, 25.89], [-2.41, 7.17, 25.84], [-4.79, 7.19, 25.86], [-7.21, 4.77, 25.94], [-7.18, 7.21, 25.83], [-2.16, 7.25, 28.24], [-9.63, 4.86, 28.2], [-7.25, 7.39, 28.16], [-4.91, 4.7, 28.58], [-4.81, 7.34, 30.48], [-7.57, 5.39, 30.58], [-6.97, 7.56, 30.71], [-1.84, 8.04, 43.39], [-3.76, 9.01, 43.56], [-3.76, 9.01, 41.41], [-1.84, 8.04, 41.43], [-1.84, 8.05, 39.34], [-3.76, 9.01, 39.31], [-3.78, 9.0, 37.19], [-1.85, 8.05, 37.25], [-1.85, 8.06, 35.16], [-3.78, 9.02, 35.12], [-3.71, 9.06, 33.15], [-1.86, 8.04, 32.99], [-8.57, 9.0, 43.39], [-0.87, 0.35, 43.56], [-0.88, 0.35, 41.41], [-8.57, 9.01, 41.43], [-8.57, 9.01, 39.34], [-0.88, 0.35, 39.31], [-0.87, 0.36, 37.2], [-8.57, 9.01, 37.23], [-8.52, 9.03, 35.08], [-0.86, 0.34, 35.12], [-0.9, 0.4, 33.16], [-8.61, 8.97, 32.94], [-5.68, 0.35, 43.39], [-7.61, 1.31, 43.56], [-7.61, 1.31, 41.41], [-5.69, 0.35, 41.43], [-5.69, 0.35, 39.34], [-7.61, 1.31, 39.31], [-7.58, 1.3, 37.21], [-5.69, 0.35, 37.23], [-5.74, 0.32, 35.09], [-7.6, 1.31, 35.07], [-7.51, 1.48, 32.87], [-5.61, 0.44, 32.91], [-0.88, 5.16, 43.39], [-2.8, 6.12, 43.56], [-2.8, 6.12, 41.41], [-0.88, 5.16, 41.43], [-0.88, 5.16, 39.34], [-2.8, 6.12, 39.31], [-2.81, 6.11, 37.21], [-0.88, 5.16, 37.27], [-0.88, 5.16, 35.2], [-2.81, 6.13, 35.14], [-2.79, 6.08, 33.17], [-0.9, 5.15, 33.03], [-7.61, 6.12, 43.39], [-9.53, 7.08, 43.56], [-9.53, 7.08, 41.41], [-7.61, 6.12, 41.43], [-7.61, 6.12, 39.34], [-9.53, 7.08, 39.31], [-9.54, 7.08, 37.2], [-7.61, 6.12, 37.25], [-7.58, 6.14, 35.13], [-9.54, 7.08, 35.13], [-9.66, 7.04, 33.17], [-7.66, 6.04, 32.98], [-4.72, 7.08, 43.39], [-6.64, 8.05, 43.56], [-6.65, 8.04, 41.41], [-4.72, 7.08, 41.43], [-4.73, 7.08, 39.34], [-6.65, 8.05, 39.31], [-6.66, 8.04, 37.19], [-4.73, 7.08, 37.24], [-4.76, 7.13, 35.1], [-6.66, 8.04, 35.06], [-6.77, 7.86, 32.95], [-4.73, 7.07, 32.91], [-9.53, 2.27, 43.39], [-1.84, 3.24, 43.56], [-1.84, 3.23, 41.41], [-9.53, 2.27, 41.43], [-9.53, 2.27, 39.34], [-1.84, 3.24, 39.31], [-1.84, 3.25, 37.21], [-9.52, 2.27, 37.25], [-9.47, 2.21, 35.16], [-1.83, 3.23, 35.15], [-1.84, 3.26, 33.19], [-9.54, 2.29, 33.03], [-6.65, 3.23, 43.39], [-8.57, 4.2, 43.56], [-8.57, 4.2, 41.41], [-6.65, 3.24, 41.43], [-6.65, 3.24, 39.34], [-8.57, 4.2, 39.31], [-8.58, 4.2, 37.21], [-6.65, 3.24, 37.26], [-6.67, 3.21, 35.17], [-8.58, 4.19, 35.16], [-8.67, 4.18, 33.22], [-6.6, 3.28, 32.99], [-3.76, 4.2, 43.39], [-5.68, 5.16, 43.56], [-5.69, 5.16, 41.41], [-3.76, 4.2, 41.43], [-3.76, 4.2, 39.34], [-5.68, 5.16, 39.31], [-5.68, 5.17, 37.21], [-3.76, 4.2, 37.28], [-3.78, 4.24, 35.21], [-5.69, 5.16, 35.14], [-5.6, 5.07, 33.18], [-3.73, 4.2, 33.04], [-2.8, 1.31, 43.39], [-4.72, 2.28, 43.56], [-4.72, 2.27, 41.41], [-2.8, 1.31, 41.43], [-2.8, 1.31, 39.34], [-4.72, 2.27, 39.31], [-4.71, 2.27, 37.22], [-2.79, 1.31, 37.26], [-2.79, 1.29, 35.18], [-4.71, 2.27, 35.18], [-4.63, 2.33, 33.27], [-2.79, 1.34, 33.0]], "largest_force_eV_per_A": 0.036}, "notes_on_the_results": {"warnings": ["Ca₃SnO's bare levels, and so the dipole, are those of its partly filled plane, and may be far from a real surface's. So may the line-up, where the crystals hardly bond.", "r²SCAN all but closes Ca₃SnO's gap, so its edges are less sure.", "The Fermi level has reached r²SCAN's own valence band, whose carriers hold it back, so the barriers are less sure. The edges are read just behind the relaxed atoms.", "A negative barrier's size isn't reliable, since the edges were corrected after the charge had settled, and the k-mesh misses the band's extremum. It means that there is little or no barrier, and that the other is about the gap.", "The joined cell has rearranged, moving an atom of Ca in Ca₃SnO by 1.3 Å, and another search could end elsewhere.", "The crystals have begun to react or mix, and the values include that. These atoms have lost at least half of their shortest bonds to their own crystal, and are bonded to the other: 1 Ca of Ca₃SnO (from O to N)."]}, "run_times": ["structure search with the learned potential PET-MAD and D3 (220 atoms): 323 s on 16 vCPUs (AMD EPYC).", "r²SCAN+rVV10 potentials and edges of a bulk crystal in our DFT code (5 atoms): 4 s on 16 vCPUs (AMD EPYC).", "HSE06 band edges of a bulk crystal in our DFT code (5 atoms): 8 s on 16 vCPUs (AMD EPYC).", "r²SCAN+rVV10 relaxation of a slab in our DFT code, 3 runs (100 to 220 atoms): 64 to 944 s each on 16 vCPUs (AMD EPYC).", "r²SCAN+rVV10 single point of a slab in our DFT code (220 atoms): 627 s on 60 vCPUs (AMD EPYC).", "r²SCAN+rVV10 single point of a slab in our DFT code, 2 runs (100 to 120 atoms): 153 to 160 s each on 16 vCPUs (AMD EPYC, Intel Xeon)."]}